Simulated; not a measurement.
{"series": "Ordered monolayers: R–OH → RO* + ½ H₂; bare Ag(111); 4.63 molecules per nm²", "what_changes": "the tail", "about": "These values are gathered from the members' own records, and the series may have further members that aren't given here. A pair of members is compared in the methods that have both. The methods disagree on it if two put it in opposite orders, each by more than any stated margin, and it's otherwise too close to tell if one is within that margin. Signs are counted likewise. A percentage is null where the mean size is within the margin. Agreement between methods doesn't show that they're right.", "quantities": [{"quantity": "the energy of the equation, per molecule, in eV", "methods_and_checks": ["Plane-wave PAW DFT in VASP 6.6.1, at 0 K with no vibrations. rev-vdW-DF2 relaxed the structures, and r²SCAN+rVV10, optB88-vdW and BEEF-vdW are single points on those. These calculations missed our marks against measured monolayers, as their changes of work function are off by 69 to 87%, mostly too negative, and their energies are unchecked. A second, harder search of 55 random layers found a packing over 0.1 eV lower for 3 of them, by up to 0.3 eV (16%). It moved their changes of work function, which depend strongly on the packing, by about 0.14 eV (12%) on average, and by up to 1.6 eV."], "members": [{"member": "R = butyl", "rev-vdW-DF2": -0.03, "r²SCAN+rVV10": -0.19, "optB88-vdW": -0.23, "BEEF-vdW": 0.24}, {"member": "R = phenyl", "rev-vdW-DF2": -0.2, "r²SCAN+rVV10": -0.38, "optB88-vdW": -0.41, "BEEF-vdW": 0.08}, {"member": "R = octyl", "rev-vdW-DF2": -0.37, "r²SCAN+rVV10": -0.54, "optB88-vdW": -0.71, "BEEF-vdW": -0.01}, {"member": "R = dodecyl", "rev-vdW-DF2": -0.7, "r²SCAN+rVV10": -0.89, "optB88-vdW": -1.19, "BEEF-vdW": -0.27}], "agreement": {"margin": 0.1, "all methods": {"on_each_member's_sign": {"agree": 1, "disagree": 1, "too_close_to_tell": 2}, "on_each_pair's_order": {"agree": 5, "disagree": 0, "too_close_to_tell": 1}}, "r²SCAN+rVV10 against rev-vdW-DF2": {"on_each_member's_sign": {"agree": 3, "disagree": 0, "too_close_to_tell": 1}, "on_each_pair's_order": {"agree": 6, "disagree": 0}, "mean_difference": -0.175, "mean_absolute_difference_as_percent_of_the_mean_size": 53.8, "mean_absolute_difference_in_changes_between_members_as_percent_of_their_mean_size": 4.6}, "optB88-vdW against rev-vdW-DF2": {"on_each_member's_sign": {"agree": 3, "disagree": 0, "too_close_to_tell": 1}, "on_each_pair's_order": {"agree": 6, "disagree": 0}, "mean_difference": -0.31, "mean_absolute_difference_as_percent_of_the_mean_size": 95.4, "mean_absolute_difference_in_changes_between_members_as_percent_of_their_mean_size": 45.9}, "BEEF-vdW against rev-vdW-DF2": {"on_each_member's_sign": {"agree": 1, "disagree": 0, "too_close_to_tell": 3}, "on_each_pair's_order": {"agree": 5, "disagree": 0, "too_close_to_tell": 1}, "mean_difference": 0.335, "mean_absolute_difference_as_percent_of_the_mean_size": 103.1, "mean_absolute_difference_in_changes_between_members_as_percent_of_their_mean_size": 25.7}}}, {"quantity": "the change of work function, in eV", "methods_and_checks": ["Plane-wave PAW DFT in VASP 6.6.1, at 0 K with no vibrations. rev-vdW-DF2 relaxed the structures, and r²SCAN+rVV10, optB88-vdW and BEEF-vdW are single points on those. These calculations missed our marks against measured monolayers, as their changes of work function are off by 69 to 87%, mostly too negative, and their energies are unchecked. A second, harder search of 55 random layers found a packing over 0.1 eV lower for 3 of them, by up to 0.3 eV (16%). It moved their changes of work function, which depend strongly on the packing, by about 0.14 eV (12%) on average, and by up to 1.6 eV."], "members": [{"member": "R = butyl", "rev-vdW-DF2": -0.9, "r²SCAN+rVV10": -0.81, "optB88-vdW": -0.83, "BEEF-vdW": -0.69}, {"member": "R = phenyl", "rev-vdW-DF2": -0.16, "r²SCAN+rVV10": 0.01, "optB88-vdW": -0.12, "BEEF-vdW": 0.08}, {"member": "R = octyl", "rev-vdW-DF2": -0.88, "r²SCAN+rVV10": -0.79, "optB88-vdW": -0.84, "BEEF-vdW": -0.67}, {"member": "R = dodecyl", "rev-vdW-DF2": -0.87, "r²SCAN+rVV10": -0.79, "optB88-vdW": -0.86, "BEEF-vdW": -0.67}], "agreement": {"margin": 0.3, "all methods": {"on_each_member's_sign": {"agree": 3, "disagree": 0, "too_close_to_tell": 1}, "on_each_pair's_order": {"agree": 3, "disagree": 0, "too_close_to_tell": 3}}, "r²SCAN+rVV10 against rev-vdW-DF2": {"on_each_member's_sign": {"agree": 3, "disagree": 0, "too_close_to_tell": 1}, "on_each_pair's_order": {"agree": 3, "disagree": 0, "too_close_to_tell": 3}, "mean_difference": 0.107, "mean_absolute_difference_as_percent_of_the_mean_size": 15.3, "mean_absolute_difference_in_changes_between_members_as_percent_of_their_mean_size": 12.1}, "optB88-vdW against rev-vdW-DF2": {"on_each_member's_sign": {"agree": 3, "disagree": 0, "too_close_to_tell": 1}, "on_each_pair's_order": {"agree": 3, "disagree": 0, "too_close_to_tell": 3}, "mean_difference": 0.04, "mean_absolute_difference_as_percent_of_the_mean_size": 5.7, "mean_absolute_difference_in_changes_between_members_as_percent_of_their_mean_size": 8.1}, "BEEF-vdW against rev-vdW-DF2": {"on_each_member's_sign": {"agree": 3, "disagree": 0, "too_close_to_tell": 1}, "on_each_pair's_order": {"agree": 3, "disagree": 0, "too_close_to_tell": 3}, "mean_difference": 0.215, "mean_absolute_difference_as_percent_of_the_mean_size": 30.6, "mean_absolute_difference_in_changes_between_members_as_percent_of_their_mean_size": 5.4}}}]}